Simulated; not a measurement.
{"series": "Adsorption of AcOH on fluorinated SiO₂", "what_changes": "its form and face", "about": "These values are gathered from the members' own records, and the series may have further members that aren't given here. A pair of members is compared in the methods that have both. The methods disagree on it if two put it in opposite orders, each by more than any stated margin, and it's otherwise too close to tell if one is within that margin. Signs are counted likewise. A percentage is null where the mean size is within the margin. Agreement between methods doesn't show that they're right.", "quantities": [{"quantity": "adsorption energy, in eV", "methods_and_checks": ["Plane-wave PAW DFT, with one adsorbate in a periodic slab's cell. A learned potential proposed the poses, r²SCAN+rVV10 relaxed the best, and the other functionals took its lowest structure, which they relaxed again on metals and left as it was elsewhere, so another form may be lower in them. Each value is for the lowest structure found in which the adsorbate stays whole, counted from the clean slab and the free adsorbate, and is negative for binding. A member that reacted in every start, or in effect in its lowest structure, is missing. Reactions weren't searched for and no barrier was calculated, so a member with no remark on a lower product may be only metastable too. Members can also differ in their cell, as each one's coverage shows, and unlike surfaces in their slab's thickness and in how fully they're ended."], "members": [{"member": "α-quartz SiO₂(0001) with 9.7 F per nm²", "note": "0.7 per nm²; hydrogen-bonded; its class is unchecked against measurements", "r²SCAN+rVV10": -0.46, "rev-vdW-DF2": -0.33, "RPBE-D3": -0.25, "HSE06-D3": -0.37, "ωB97M-V": -0.44}, {"member": "α-cristobalite SiO₂(101) with 4.9 F per nm²", "note": "0.6 per nm²; hydrogen-bonded; its class is unchecked against measurements", "r²SCAN+rVV10": -0.55, "rev-vdW-DF2": -0.44, "RPBE-D3": -0.4, "HSE06-D3": -0.5, "ωB97M-V": -0.55}, {"member": "amorphous SiO₂ with 4.1 F per nm²", "note": "0.7 per nm²; hydrogen-bonded, reaching below the outermost atoms; counted from a metastable form of the clean slab; its class is unchecked against measurements", "r²SCAN+rVV10": -0.67, "rev-vdW-DF2": -0.51, "RPBE-D3": -0.39, "HSE06-D3": -0.57, "ωB97M-V": -0.7}], "agreement": {"margin": 0.05, "all methods": {"on_each_member's_sign": {"agree": 3, "disagree": 0}, "on_each_pair's_order": {"agree": 2, "disagree": 0, "too_close_to_tell": 1}}, "rev-vdW-DF2 against r²SCAN+rVV10": {"on_each_member's_sign": {"agree": 3, "disagree": 0}, "on_each_pair's_order": {"agree": 3, "disagree": 0}, "mean_difference": 0.133, "mean_absolute_difference_as_percent_of_the_mean_size": 23.8, "mean_absolute_difference_in_changes_between_members_as_percent_of_their_mean_size": 23.8}, "RPBE-D3 against r²SCAN+rVV10": {"on_each_member's_sign": {"agree": 3, "disagree": 0}, "on_each_pair's_order": {"agree": 2, "disagree": 0, "too_close_to_tell": 1}, "mean_difference": 0.213, "mean_absolute_difference_as_percent_of_the_mean_size": 38.1, "mean_absolute_difference_in_changes_between_members_as_percent_of_their_mean_size": 61.9}, "HSE06-D3 against r²SCAN+rVV10": {"on_each_member's_sign": {"agree": 3, "disagree": 0}, "on_each_pair's_order": {"agree": 3, "disagree": 0}, "mean_difference": 0.08, "mean_absolute_difference_as_percent_of_the_mean_size": 14.3, "mean_absolute_difference_in_changes_between_members_as_percent_of_their_mean_size": 23.8}, "ωB97M-V against r²SCAN+rVV10": {"on_each_member's_sign": {"agree": 3, "disagree": 0}, "on_each_pair's_order": {"agree": 3, "disagree": 0}, "mean_difference": -0.00333, "mean_absolute_difference_as_percent_of_the_mean_size": 3.0, "mean_absolute_difference_in_changes_between_members_as_percent_of_their_mean_size": 23.8}}}]}